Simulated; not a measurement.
{"film": "amorphous InGaZnO₄", "defect": "an oxygen vacancy", "series": "Oxygen vacancies in amorphous InGaZnO₄, from site to site", "method": "Plane-wave PAW DFT in our DFT code, at the one k-point (¼, ¼, ¼) and at the film's own fixed lattice. r²SCAN found the structures, with the middle of a smooth cutoff at 330 eV in the searches and then at 540 eV. HSE06, DD-PBE0 and HISS are single points at those structures, at 510 eV. DD-PBE0 has 1/ε∞ = 0.276 of exact exchange, by the film's calculated ε∞, and HISS is a double range-separated hybrid. An even number of electrons was relaxed without spin, and then tested for a lower magnetic state in r²SCAN, but in the hybrids only at saddles with a narrow gap. \"HSE06, relaxed\" is no single point, but has each structure converged again in HSE06. At each charge DFT relaxed starting structures about the site, and for a full shell that stayed there a learned potential proposed more. The lowest form at the site was taken, which needn't be the lowest in the cell. Where hops were searched, it then settled, step by step, into any lower minimum that it reaches with its electrons kept, either over less than 0.2 eV or, if that minimum is no hop away, by a way no higher than its lowest hop. Values are for the settled form unless they say otherwise. A vacancy lies at that O site of the perfect film which is left over when all O are matched to those by the least movement, so it can move while trapped electrons stay on some of the same metals. An ionised one often settles at another site, and its main level then includes that move. Annealing, which wasn't done, would let an ionised one find lower sites and the glass close up further about it, and so raise its levels. A hop moves an O or H by over 1.5 Å to another site, or changes what an H is bonded to. It keeps any trapped electrons at every minimum and saddle on its way, and in r²SCAN has a barrier back of at least 0.15 eV. Its barrier is r²SCAN's highest saddle over the start, with no zero-point energy or correction for images. Where it has several, those within 0.1 eV of that one were tested too, and some lower ones, as where its prefactor is large. Its rate adds the waiting time over any of them that lengthens the wait by a quarter or more in some method. An untested one may still be the slowest. A rate is along that one way, and counts no time in any minimum but the start. A hop's end may fall further. A single hop may be undone, so these aren't the activation energies of diffusion. Climbing-image nudged elastic bands (NEBs) ran towards the likeliest neighbouring minima. A saddle was sought at each hump, and any that converged was relaxed down both sides, until saddles, or NEBs with no hump, joined the two ends, or a few rounds had run. The lowest hops found are given, with each sort of end in turn. Rates are from harmonic transition-state theory with quantum modes and no thermal expansion, times Skodje and Truhlar's tunnelling factor for a parabolic barrier. A prefactor is one saddle's rate divided by exp(−barrier/kT), so it includes the zero-point energy, which the barrier leaves out. Every method's rate has r²SCAN's prefactor, in which any other mode within 15 cm⁻¹ of zero counts as 15. The modes are the whole cell's, at the lower cutoff. Structures and charges are r²SCAN's. In, Ga and Zn count as bonded to O within 2.65, 2.35 and 2.5 Å, and to H within 2.45, 2.2 and 2.25. A bond to O is broken or made if it passes that by 0.15 Å on both sides. Coordinates are in Å from the O, the vacant site, the H or the middle of two H.", "film's_making": "The film is modelled by 8 cubic, periodic and stoichiometric cells of 168 atoms, with no surface and no hydrogen of their own. A learned potential cooled each from a melt, at 10 K/ps from 1,900 to 700 K, at no pressure. r²SCAN relaxed the cells to zero pressure, though a cube keeps a shear stress of about 1 GPa, and aged them: it put a vacancy (neutral, and +2) or a proton at each O, or a hydride beside each metal atom, relaxed, undid that and relaxed again, and kept any form that was over 0.04 eV lower with no O–O or metal–metal bond. A wider search can still find lower ones. A sputtered or ALD film isn't made so, and its structure may differ.", "known_errors": "At 34 sites r²SCAN's search was repeated with twice the effort and another seed. Of their 50 lowest barriers, 37 stayed within 0.05 eV. The rest moved by a median of 24%, and three several-fold, mostly as the defect began in another form. At the full cutoff and with opposite finite differences, 12 hops' r²SCAN prefactors moved by 0.08 of a decade (root mean square; 20%), but the harmonic approximation itself wasn't tested. Converged again in cells eight times as large, in r²SCAN at the lower cutoff, 61 barriers moved by 0.10 eV (root mean square; 12% of their mean), and most where the defect rearranges the film widely. Nine more had saddles whose filled level lay over r²SCAN's conduction edge or within 0.3 eV of it, and at least four of those ionised. Even with their electrons kept at the defect, the nine fell by 25% on average (17% in HSE06 at those structures), and two by over 75%. At the same structures, 31 r²SCAN barriers differed in VASP by 0.05 eV (root mean square; 6%). Against the RPA at the same structures, 36 barriers of defects with H were on average 12% lower in r²SCAN, and 7 to 8% in HSE06 and DD-PBE0, while HISS's scattered by 12%. For 24 of bare vacancies, the root mean square difference was 5% in HSE06 and DD-PBE0, 10% in r²SCAN and 14% in HISS. ", "lab_check": "We found no measured barrier or rate that is known to be this defect's, so these values are unchecked. Models of films' anneals and transistors' drift that were built on like calculations have missed their tests against measurements.", "cell": {"atoms": "In24 Ga24 Zn24 O96", "side_Å": 12.85, "film's_density_g/cm³": 5.84}, "site": "cell 7, site 114 (InGaZn2), an O that was chosen at random, apart from its cell's others, but its defect then led to a lower form of the cell, in which it needn't be a typical one", "charges": [{"charge": "+2", "start": {"vacant_O_site_in_the_perfect_film,_which_isn't_the_chosen_one": {"its_metals_(and_how_many_O_each_has)": "Ga at 1.89 Å (4 O), Zn at 1.98 Å (4 O), Zn at 2.01 Å (5 O), Zn at 2.13 Å (4 O)", "Bader_charge_e": -1.28, "electron's_potential_energy_over_the_mean_at_O_eV": -0.15}}, "search": "30 relaxations at neighbouring places, 60 NEBs and 57 saddles", "hops": [{"hop": "the vacancy moves", "saddles_on_the_way": 1, "film's_change": {"furthest_move": "O by 1.78 Å", "move_over_0.5_Å": "4 O", "bonds_broken": "1 Ga–O", "bonds_made": "2 In–O and 3 Zn–O"}, "saddle": {"its_unstable_mode_moves_most": "O", "moving_O's_metals": "Ga at 1.85 Å (4 O), Zn at 2.04 Å (4 O), Zn at 2.08 Å (5 O)", "atoms_within_3.5_Å_of_the_moving_O_xyz": "O 0.00 0.00 0.00; Ga -0.65 -1.63 0.59; Zn -0.24 1.91 0.68; Zn -0.27 0.63 -1.97; Ga 2.63 -0.12 -0.20; O -0.27 2.64 -1.12; O -2.25 -1.82 -0.47; O 2.46 1.62 0.05; Zn 0.95 -2.31 -1.71; O 2.32 -0.83 -1.81; O -0.30 -1.24 -2.80; O 0.29 -3.08 -0.04; Zn -3.06 -0.07 0.44; O -1.04 -1.81 2.35; O -2.30 1.82 1.35", "imaginary_wavenumber_cm⁻¹": 95}, "end": {"metals_about_the_emptied_site": "InGa2"}, "end_over_the_start_eV": {"r²SCAN": -0.08, "HSE06": -0.04, "DD-PBE0": -0.03, "HISS": 0.07, "HSE06, relaxed": -0.04}, "barrier_eV": {"r²SCAN": 0.28, "HSE06": 0.38, "DD-PBE0": 0.4, "HISS": 0.57, "HSE06, relaxed": 0.4}, "barrier's_range_across_methods": {"eV": 0.28, "percent_of_their_mean": 70}, "zero-point_change_eV": -0.07, "rates": {"100 °C": {"prefactor_THz": 36.0, "log10_of_the_rate_per_second": {"r²SCAN": 9.7, "HSE06": 8.4, "DD-PBE0": 8.1, "HISS": 5.9, "HSE06, relaxed": 8.2}, "range_in_decades": 3.8}, "250 °C": {"prefactor_THz": 28.0, "log10_of_the_rate_per_second": {"r²SCAN": 10.7, "HSE06": 9.8, "DD-PBE0": 9.6, "HISS": 8.0, "HSE06, relaxed": 9.6}, "range_in_decades": 2.7}, "400 °C": {"prefactor_THz": 25.0, "log10_of_the_rate_per_second": {"r²SCAN": 11.3, "HSE06": 10.5, "DD-PBE0": 10.4, "HISS": 9.2, "HSE06, relaxed": 10.4}, "range_in_decades": 2.1}}}, {"hop": "the vacancy moves", "saddles_on_the_way": 1, "at_the_highest": "a rearrangement on the way", "film's_change": {"furthest_move": "O by 1.60 Å", "move_over_0.5_Å": "7 O, 3 Zn and 2 In", "bonds_broken": "3 In–O, 2 Ga–O and 4 Zn–O", "bonds_made": "5 In–O, 1 Ga–O and 4 Zn–O"}, "saddle": {"its_unstable_mode_moves_most": "O", "moving_O's_metals": "Zn at 1.86 Å (4 O), Ga at 1.86 Å (5 O)", "atoms_within_3.5_Å_of_the_moving_O_xyz": "O 0.00 0.00 0.00; Zn -1.75 0.61 -0.09; Ga 0.99 -1.50 0.46; Ga 0.52 1.32 -2.22; O -1.17 2.05 -1.41; O 1.73 -0.53 2.16; O 0.44 -2.54 -1.20; In 0.37 1.03 2.68; O 0.95 2.48 1.33; O -0.10 -2.73 1.42; In -1.17 -1.87 -2.23; O -0.59 0.01 -3.12; O -2.77 -0.67 -1.46; O 2.80 -1.69 -0.05; O 1.52 2.71 -1.16", "imaginary_wavenumber_cm⁻¹": 128}, "end": {"metals_about_the_emptied_site": "In2Zn2"}, "end_over_the_start_eV": {"r²SCAN": 0.24, "HSE06": 0.19, "DD-PBE0": 0.2, "HISS": 0.22, "HSE06, relaxed": 0.2}, "barrier_eV": {"r²SCAN": 0.67, "HSE06": 0.72, "DD-PBE0": 0.75, "HISS": 0.88, "HSE06, relaxed": 0.75}, "barrier's_range_across_methods": {"eV": 0.2, "percent_of_their_mean": 27}, "zero-point_change_eV": -0.02, "rates": {"100 °C": {"prefactor_THz": 2.8, "log10_of_the_rate_per_second": {"r²SCAN": 3.4, "HSE06": 2.7, "DD-PBE0": 2.4, "HISS": 0.6, "HSE06, relaxed": 2.3}, "range_in_decades": 2.7}, "250 °C": {"prefactor_THz": 2.6, "log10_of_the_rate_per_second": {"r²SCAN": 5.9, "HSE06": 5.5, "DD-PBE0": 5.2, "HISS": 4.0, "HSE06, relaxed": 5.2}, "range_in_decades": 2.0}, "400 °C": {"prefactor_THz": 2.5, "log10_of_the_rate_per_second": {"r²SCAN": 7.4, "HSE06": 7.0, "DD-PBE0": 6.8, "HISS": 5.8, "HSE06, relaxed": 6.8}, "range_in_decades": 1.5}}}], "notes": ["1 of the lowest hops didn't hold at the full cutoff."]}, {"charge": "0", "start": {"vacant_O_site_in_the_perfect_film": {"its_metals_(and_how_many_O_each_has)": "Ga at 1.90 Å (4 O), Zn at 2.02 Å (5 O), Zn at 2.04 Å (5 O), In at 2.28 Å (6 O)", "Bader_charge_e": -1.31, "electron's_potential_energy_over_the_mean_at_O_eV": -0.29}, "trapped_electrons": {"of_the_highest_filled_level": "In with 4 O has 20% (and gains 0.67 e), Zn with 4 O has 16% (and gains 0.35 e), Zn with 4 O has 6% (and gains 0.12 e)", "closest_of_those_metals": "In–Zn at 2.64 Å, against 3.31 in the perfect film"}}, "search": "13 relaxations at neighbouring places, 13 NEBs and 15 saddles", "ionising": "It can give electrons to the conduction band. In r²SCAN the lowest such way found has its top 0.25 eV over the start. That is only an upper bound, and has no rate, since the band lies well over its true edge at this k-point. That way is lower than any hop that was found at this charge, so in r²SCAN it would probably ionise first.", "hops": [{"hop": "the vacancy moves", "saddles_on_the_way": 2, "film's_change": {"furthest_move": "O by 3.58 Å", "move_over_0.5_Å": "8 O, 2 In, 1 Ga and 3 Zn", "bonds_broken": "7 In–O, 2 Ga–O and 3 Zn–O", "bonds_made": "1 In–O, 1 Ga–O and 7 Zn–O"}, "saddle": {"its_unstable_mode_moves_most": "O", "moving_O's_metals": "Zn at 1.98 Å (5 O), In at 1.99 Å (5 O)", "atoms_within_3.5_Å_of_the_moving_O_xyz": "O 0.00 0.00 0.00; Zn 0.53 0.14 1.90; In -1.91 0.27 -0.50; O 1.27 1.89 1.21; Zn 1.62 -2.06 0.30; O 2.06 -0.93 -1.45; Ga -0.90 -2.42 1.00; In 0.30 -1.67 -2.39; O -2.53 -1.64 0.18; O 2.50 -0.73 1.55; In 2.93 0.82 0.24; O -1.68 -1.18 -2.34; In 0.17 3.13 0.00; O -0.93 0.90 3.01; O -3.01 1.39 0.95", "imaginary_wavenumber_cm⁻¹": 141}, "end": {"trapped_electrons": {"of_the_highest_filled_level": "In with 4 O has 20% (and gains 0.65 e), In with 4 O has 15% (and gains 0.45 e)", "closest_of_those_metals": "In–In at 2.89 Å, against 3.43 in the perfect film"}, "metals_about_the_emptied_site": "In2GaZn"}, "end_over_the_start_eV": {"r²SCAN": -1.35, "HSE06": -1.53, "DD-PBE0": -1.57, "HISS": -1.76, "HSE06, relaxed": -1.53}, "barrier_eV": {"r²SCAN": 1.38, "HSE06": 1.34, "DD-PBE0": 1.35, "HISS": 1.38, "HSE06, relaxed": 1.32}, "barrier's_range_across_methods": {"eV": 0.06, "percent_of_their_mean": 4}, "zero-point_change_eV": 0.0, "rates": {"100 °C": {"prefactor_THz": 190.0, "log10_of_the_rate_per_second": {"r²SCAN": -4.4, "HSE06": -3.8, "DD-PBE0": -4.0, "HISS": -4.3, "HSE06, relaxed": -3.6}, "range_in_decades": 0.8}, "250 °C": {"prefactor_THz": 210.0, "log10_of_the_rate_per_second": {"r²SCAN": 1.0, "HSE06": 1.5, "DD-PBE0": 1.3, "HISS": 1.1, "HSE06, relaxed": 1.6}, "range_in_decades": 0.6}, "400 °C": {"prefactor_THz": 230.0, "log10_of_the_rate_per_second": {"r²SCAN": 4.0, "HSE06": 4.3, "DD-PBE0": 4.2, "HISS": 4.0, "HSE06, relaxed": 4.4}, "range_in_decades": 0.4}}}]}], "note_on_the_runs": "A run of rough relaxations has up to four, with the time of all and the steps of the longest.", "run_times": ["rough r²SCAN relaxations of a search, in our DFT code, 22 runs (167 atoms): 94 to 504 s each on 8 vCPUs (AMD EPYC).", "rough r²SCAN bands, with their saddles and descents, in our DFT code, 131 runs (167 atoms): 101 to 1,656 s each on 8 vCPUs (AMD EPYC, Intel Xeon).", "r²SCAN saddle search and single point, in our DFT code, 4 runs (167 atoms): 210 to 362 s each on 8 vCPUs (AMD EPYC).", "single points in HSE06, DD-PBE0, HISS, with the search for lower states, in our DFT code, 7 runs (167 atoms): 37 to 131 s each on one H200.", "HSE06 saddle search and single point, in our DFT code, 3 runs (167 atoms): 26 to 43 s each on one H200.", "r²SCAN relaxation and single point, in our DFT code, 4 runs (167 atoms): 155 to 264 s each on 8 vCPUs (AMD EPYC).", "HSE06 relaxation and single point, in our DFT code, 4 runs (167 atoms): 26 to 44 s each on one H200.", "the whole cell's rough r²SCAN force constants, by finite differences, in our DFT code, 6 runs (167 atoms): 176 to 248 s each on one H200."]}